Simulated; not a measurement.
{"property": "nucleation of a metal on a surface: a small cluster, flat against heaped", "metal": "W", "atoms": 6, "substrate": "Al(111)", "series": ["W clusters on Al(111), by the number of atoms", "Clusters of 6 atoms on Al(111), by the metal", "Clusters of 6 W atoms, by the substrate"], "slab": "The slab was cut from the bulk crystal, and its lowest 32 atoms are held. Its cell has 64 atoms.", "method": "Plane-wave PAW DFT, with a dipole correction, a 3×3 k-mesh and 0.15 eV of Gaussian smearing, from which the energies are extrapolated to none. r²SCAN+rVV10 (cutoff 450 eV) chose the structures. RPBE (420 eV) and PBEsol (420 eV) relaxed those again wherever they give a value, with no wider search. Each of these has its own lattice constant. In the DFT code each final energy had a search for lower electronic states with collinear spins, which doesn't try every magnetic order. There is no spin–orbit, zero-point or thermal term, and no vibrations were calculated. The free atom is in each method's lowest state, which needn't be the real atom's.", "search": "The learned potentials PET-MAD-S v1.6.0 and PET-OMat-S v1.0.0 (with D3) relaxed 220 random, grown and altered starts, and any that split or came within 4.3 Å of its periodic image was dropped. r²SCAN+rVV10 at 450 eV on a 2×2 k-mesh shifted off Γ began to relax 16 of their low structures, and went on with 8, of which 4 had the full settings. A potential also chose some of the relaxations' steps, but every structure here ends on DFT's own forces (at most 0.06 eV/Å, or 0.08 in the other relaxed methods).", "definitions": "A cluster is heaped if an atom sits on top of others, or stands over 1.2 Å above one and clearly further from the slab, so an upright one counts. Any other is called flat, and can be tilted, puckered or even three-dimensional. Either may be a saddle. One under which a bond of the slab has parted counts apart, as reacted. Reactions, alloying and defects weren't searched for. But for their difference, the energies are of the lower of flat and heaped, and a positive binding is a gain.", "known_errors": "This method missed our own marks against measurements. In r²SCAN+rVV10, dimers' binding on metals had a median error of 47% (0.09 eV; always guessing the measured median gives 34%), too strong in 6 of 14, with the right sign in 10 of 11 changes over 0.1 eV. Lone atoms' binding, nearly all on metals, had a median error of 26% (0.53 eV; always guessing the measured median gives 15%), too strong in 21 of 26, with the right sign in 48 of 62 changes over 0.1 eV. Whether the flat cluster of six is the lower gave the observed wetting in 50 of 59 pairs, and wrongly said 'wets' in 9 and 'does not wet' in 0, while guessing that metals alone are wetted gets 50. No nitride, silica or passivated face was among these. A search of twice the effort from another seed, on 25 random pairs of this sort, ended over 0.1 eV lower for 8 of 129 structures and as much higher for 1 (by at most 1.2 eV, or 11% of that one's binding against free atoms). It found 6 forms that the first hadn't, and missed 3. With a denser mesh (and a metal one layer thicker) or a wider sheet, the binding per atom of 12 clusters of four against free atoms moved by at most 0.09 eV (2%). Heaped less flat moved by at most 0.11 eV (10% of its mean size), but for one case whose new search missed the lowest heap, by 2.0 eV.", "doubts": ["Some of these results are doubtful; see the notes after them."], "energies_eV": {"heaped less flat, for the whole cluster (positive if flat is lower)": {"r²SCAN+rVV10": -0.34, "PBEsol": -0.27}, "binding per atom, against lone adatoms": {"r²SCAN+rVV10": 2.26, "PBEsol": 2.23}, "binding of the last atom, against a lone adatom": {"r²SCAN+rVV10": 2.99, "PBEsol": 2.96}, "energy per atom over the bulk metal": {"r²SCAN+rVV10": 2.44, "PBEsol": 2.25}, "binding per atom, against free atoms": {"r²SCAN+rVV10": 5.92, "PBEsol": 6.89}, "binding against two clusters, of 3 and 3 atoms": {"r²SCAN+rVV10": 2.67, "PBEsol": 2.64}}, "agreement_on_the_sign": {"heaped less flat, for the whole cluster (positive if flat is lower)": "all 2 methods agree", "binding per atom, against lone adatoms": "all 2 methods agree"}, "changes_of_form": ["In RPBE the flat cluster reacted with the surface.", "In RPBE the heaped cluster reacted with the surface."], "reacted_over_the_lowest_intact_in_r²SCAN+rVV10_eV": -5.25, "structures_in_r²SCAN+rVV10": {"surface_cell_ang": [[11.28, 0.0], [5.64, 9.77]], "flat": {"shape": "planar", "raised_atoms": 0, "distances_between_neighbours_ang": [2.51, 2.51, 2.51, 2.56, 2.56, 2.56, 2.78, 2.78, 2.78], "each_atom's_nearest_in_the_slab_ang": ["Al 2.53, Al 2.59, Al 2.82, Al 2.84", "Al 2.53, Al 2.59, Al 2.82, Al 2.85", "Al 2.53, Al 2.59, Al 2.82, Al 2.84", "Al 2.59, Al 2.59, Al 2.72, Al 2.76", "Al 2.59, Al 2.59, Al 2.73, Al 2.76", "Al 2.59, Al 2.59, Al 2.72, Al 2.76"], "heights_over_the_clean_slab's_highest_atom_but_H_ang": [1.87, 1.87, 1.87, 1.95, 1.95, 1.95], "largest_move_of_a_slab_atom_but_H_ang": 0.8, "atoms'_Hirshfeld_moments_muB": [0.1, 0.1, 0.1, 0.2, 0.2, 0.2], "moment_of_the_cell_muB": 1.0, "work_function_eV": 4.43, "binding_within_the_cluster_lifted_off_and_frozen_eV": 17.52, "binding_of_that_frozen_cluster_to_the_slab_eV": 17.64, "distance_to_its_periodic_image_ang": 6.7, "atoms_from_its_middle_ang": ["W 1.05 1.21 -0.04", "W -1.58 0.31 -0.04", "W 0.52 -1.52 -0.04", "W -1.95 -2.17 0.04", "W 2.85 -0.60 0.04", "W -0.91 2.77 0.04"], "nearest_slab_atoms_ang": ["Al -0.24 1.62 -2.18", "Al -1.27 -1.02 -2.18", "Al 1.52 -0.60 -2.18", "Al 4.51 -0.82 -1.94", "Al -1.54 4.31 -1.94", "Al -2.96 -3.50 -1.94", "Al -0.16 -3.47 -1.61", "Al -2.91 1.86 -1.63", "Al 3.08 1.60 -1.62", "Al -3.92 -0.76 -1.19", "Al 1.31 3.78 -1.18", "Al 2.62 -3.02 -1.19"]}, "heaped": {"shape": "three-dimensional", "raised_atoms": 1, "distances_between_neighbours_ang": [2.42, 2.42, 2.44, 2.47, 2.47, 2.5, 2.55, 2.87, 2.89, 2.99, 3.16, 3.34], "each_atom's_nearest_in_the_slab_ang": ["Al 2.54, Al 2.66, Al 2.86", "Al 2.53, Al 2.61, Al 2.81, Al 2.81", "Al 2.58, Al 2.72, Al 2.74, Al 2.89", "Al 2.57, Al 2.63, Al 2.67, Al 2.80", "Al 2.60, Al 2.62, Al 2.69, Al 2.89", "Al 4.14"], "heights_over_the_clean_slab's_highest_atom_but_H_ang": [1.89, 1.78, 1.91, 1.96, 1.91, 3.61], "largest_move_of_a_slab_atom_but_H_ang": 0.86, "atoms'_Hirshfeld_moments_muB": [0.0, 0.0, 0.0, 0.0, 0.0, 0.0], "moment_of_the_cell_muB": 0.0, "work_function_eV": 3.99, "binding_within_the_cluster_lifted_off_and_frozen_eV": 20.86, "binding_of_that_frozen_cluster_to_the_slab_eV": 14.64, "distance_to_its_periodic_image_ang": 6.8, "atoms_from_its_middle_ang": ["W 1.99 0.09 -0.29", "W -0.82 -0.92 -0.40", "W -0.24 1.91 -0.27", "W -2.50 0.99 -0.22", "W 1.27 -2.27 -0.27", "W 0.29 0.20 1.43"], "nearest_slab_atoms_ang": ["Al 0.60 -1.10 -2.48", "Al 1.51 1.51 -2.34", "Al -1.23 0.96 -2.45", "Al -2.90 -1.17 -1.96", "Al 1.79 -4.08 -2.10", "Al -4.27 1.27 -2.15", "Al 3.16 -1.53 -2.04", "Al -2.45 3.40 -1.38", "Al 0.26 3.81 -2.15", "Al -0.99 -3.43 -1.64", "Al 4.22 1.15 -1.89"]}, "reacted": {"shape": "three-dimensional", "distances_between_neighbours_ang": [2.5, 2.51, 2.53, 2.55, 2.57, 2.6, 2.68, 2.83, 2.86, 2.9, 3.11, 3.14, 3.28], "each_atom's_nearest_in_the_slab_ang": ["Al 2.61, Al 2.71, Al 2.71, Al 2.79, Al 2.81, Al 2.82", "Al 2.63, Al 2.67, Al 2.67, Al 2.72, Al 2.74", "Al 2.54, Al 2.73, Al 2.83, Al 2.86, Al 2.89, Al 2.90", "Al 2.65, Al 2.68, Al 2.73, Al 2.73, Al 2.78, Al 2.83", "Al 2.63, Al 2.86", "Al 2.62, Al 2.68, Al 2.72"], "heights_over_the_clean_slab's_highest_atom_but_H_ang": [-0.04, 1.77, -0.36, -0.08, 2.09, 1.63], "slab_bonds_parted": {"Al–Al": 35}, "largest_move_of_a_slab_atom_but_H_ang": 3.19, "atoms'_Hirshfeld_moments_muB": [0.0, 0.0, 0.0, 0.0, 0.0, 0.0], "moment_of_the_cell_muB": 0.0, "work_function_eV": 4.24, "distance_to_its_periodic_image_ang": 7.6, "atoms_from_its_middle_ang": ["W -2.06 -0.11 -0.88", "W -0.19 1.89 0.93", "W 0.61 0.85 -1.19", "W 0.58 -1.82 -0.92", "W -0.71 -0.54 1.26", "W 1.76 -0.26 0.79"], "nearest_slab_atoms_ang": ["Al 0.27 2.11 -3.37", "Al -0.88 -0.52 -3.17", "Al 3.31 -1.36 -1.00", "Al -1.78 -2.68 0.17", "Al -2.75 1.46 1.36", "Al 0.02 -4.41 -0.89", "Al 0.54 3.73 -0.86", "Al -1.88 2.59 -1.01", "Al 2.47 2.30 0.42", "Al 0.35 -3.12 -3.25", "Al -4.55 0.88 -0.51", "Al -1.53 4.25 1.05", "Al 4.42 0.33 0.69", "Al 2.36 -3.51 0.26", "Al 1.79 -0.62 -3.17", "Al -4.18 -1.95 -0.72", "Al -3.88 -0.52 -3.06", "Al 2.91 1.84 -2.63", "Al -2.56 1.76 -3.26", "Al -2.33 -2.80 -2.67"]}}, "lone_adatom": {"binding_against_the_free_atom_eV": {"r²SCAN+rVV10": 3.65, "RPBE": 3.62, "PBEsol": 4.66}, "in_r²SCAN+rVV10": {"each_atom's_nearest_in_the_slab_ang": ["Al 2.45, Al 2.45, Al 2.62, Al 2.71"], "heights_over_the_clean_slab's_highest_atom_but_H_ang": [1.68], "largest_move_of_a_slab_atom_but_H_ang": 0.4, "atoms'_Hirshfeld_moments_muB": [1.8], "moment_of_the_cell_muB": 1.8, "work_function_eV": 3.94}}, "free_atom's_unpaired_electrons": {"r²SCAN+rVV10": 6.0, "RPBE": 6.0, "PBEsol": 6.0}, "bulk_metal_cohesive_energy_eV": {"r²SCAN+rVV10": 8.35, "RPBE": 7.65, "PBEsol": 9.14}, "clean_slab_in_r²SCAN+rVV10": {"work_function_eV": 4.14}, "other_runs": "Those of the lone adatom, the clean slab and the other references are in this pair's record of two atoms, and each smaller cluster's in its own.", "notes_on_the_results": {"doubts": ["With 4, 5 and 6 W a reacted structure lies lower in r²SCAN+rVV10, so the intact ones that the energies use are only metastable."]}, "run_times": ["search for a cluster's structures on the learned potential PET-MAD-S v1.6.0 (70 atoms): 549 s on 8 vCPUs (Intel Xeon).", "search for a cluster's structures on the learned potential PET-OMat-S v1.0.0 (70 atoms): 665 s on 8 vCPUs (AMD EPYC).", "r²SCAN+rVV10 points of a first look at a cluster (first steps chosen on PET-MAD-S v1.6.0, corrected to them), in the DFT code, 10 runs (70 atoms): 131 to 435 s each on 8 vCPUs (AMD EPYC 9755, Intel Xeon).", "r²SCAN+rVV10 points of a first look at a cluster (first steps chosen on PET-OMat-S v1.0.0, corrected to them), in the DFT code, 6 runs (70 atoms): 200 to 434 s each on 8 vCPUs (AMD EPYC 9755, Intel Xeon).", "r²SCAN+rVV10 points that relax a cluster (first steps chosen on PET-MAD-S v1.6.0, corrected to them), in the DFT code, 2 runs (70 atoms): 338 s each on 8 vCPUs (Intel Xeon).", "r²SCAN+rVV10 points that relax a cluster (first steps chosen on PET-OMat-S v1.0.0, corrected to them), in the DFT code (70 atoms): 223 s on 8 vCPUs (AMD EPYC 9755).", "r²SCAN+rVV10 points that relax a cluster, with the search for lower states (first steps chosen on PET-MAD-S v1.6.0, corrected to them), in the DFT code, 2 runs (70 atoms): 551 to 1,190 s each on 16 vCPUs (Intel Xeon).", "r²SCAN+rVV10 points that relax a cluster, with the search for lower states (first steps chosen on PET-OMat-S v1.0.0, corrected to them), in the DFT code, 2 runs (70 atoms): 229 to 2,233 s each on 16 vCPUs (AMD EPYC, AMD EPYC 9755).", "RPBE points that relax a cluster, with the search for lower states (first steps chosen on PET-OMat-S v1.0.0, corrected to them), in the DFT code (70 atoms): 315 s on 16 vCPUs (Intel Xeon).", "PBEsol points that relax a cluster, with the search for lower states (first steps chosen on PET-OMat-S v1.0.0, corrected to them), in the DFT code (70 atoms): 219 s on 16 vCPUs (Intel Xeon).", "r²SCAN+rVV10 single points of a cluster lifted off its slab, with the search for lower states, in the DFT code, 2 runs (6 atoms): 564 to 717 s each on 8 vCPUs (AMD EPYC 9755).", "RPBE points that relax a cluster, with the search for lower states (first steps chosen on PET-MAD-S v1.6.0, corrected to them), in the DFT code (70 atoms): 122 s on 16 vCPUs (AMD EPYC).", "PBEsol points that relax a cluster, with the search for lower states (first steps chosen on PET-MAD-S v1.6.0, corrected to them), in the DFT code (70 atoms): 262 s on 16 vCPUs (Intel Xeon 6975P-C)."]}